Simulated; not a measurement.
{"formula": "NaAcTi2O6", "space_group": "Imm2", "property": "effective masses", "method": {"name": "r²SCAN without spin–orbit coupling or phonons, as the bare bands' conductivity masses, averaged over each edge's carriers at 300 K", "program": "The DFT code and BoltzTraP2 26.3.1", "known_error": "In our tests against HSE06 with spin–orbit coupling, r²SCAN's mean masses were 8% off for the electrons of 12 semiconductors and 13% off for the holes of nine, which were mostly too light."}, "notes": ["A carrier's mass is the harmonic mean over directions.", "The distance to the next band is the least at one k-point, among the states within 0.1 eV of the edge.", "Coordinates of k are in the reciprocal axes of the conventional cell.", "The remaining notes are on the crystal's structure and ground state.", "The gap in r²SCAN is typically 20 to 30% too narrow, by our tests."], "structure": {"cell": {"a": 5.534, "b": 7.784, "c": 5.531}, "sites": [["Na", "2a", 0, 0, 0], ["Ac", "2b", 0, 0.5, 0.0026], ["Ti", "4d", 0, 0.249, 0.4983], ["O", "2a", 0, 0, 0.5487], ["O", "2b", 0, 0.5, 0.4821], ["O", "8e", 0.2484, 0.2335, 0.2617]], "relaxed_in": "r²SCAN", "starting_structure": "a guess, made by putting other elements into another crystal's structure, and relaxing or resizing it with learned potentials"}, "values": {"electron_mass_mₑ": 0.85, "electron_masses_by_direction_mₑ": {"along b": 0.58, "along a": 1.1, "along c": 1.1}, "electron_density_of_states_mass_mₑ": 1.6, "effective_density_of_conduction_states_at_300_K_per_cm3": 5.1e+19, "conduction_bottom_at": "Γ", "distance_to_the_next_conduction_band_eV": 0.0, "hole_mass_mₑ": 2.3, "hole_masses_by_direction_mₑ": {"along c": 2.1, "along a": 2.1, "along b": 2.9}, "hole_density_of_states_mass_mₑ": 9.3, "effective_density_of_valence_states_at_300_K_per_cm3": 7.1e+20, "valence_top_at": "near k = (0, 0.16, 0)", "distance_to_the_next_valence_band_eV": 0.0}, "ground_state": {"method": "r²SCAN", "program": "dft", "energy_above_hull_meV_per_atom": 14, "magnetic_order": "none"}, "notes_on_the_results": {"notes": ["The valence band comes within 0.02 eV of its top at Γ too.", "The remaining notes are on the crystal's structure and ground state.", "The crystal's relaxation began in space group Pmn2_1 with 20 atoms in the primitive cell, and ended within 0.03 Å of the higher symmetry of space group Imm2.", "The crystal lies 14 meV per atom above another structure of this formula, one from our own calculations in space group Amm2."]}, "run_times": {"this_property": ["r²SCAN single point with band energies, 3 runs (10 atoms, 4×4×4 k-mesh): from 10 s (bands at 1 k-point) to 93 s (bands at 89 k-points) on 4 vCPUs (Intel Xeon), summing to 2.3 min.", "r²SCAN single point with band energies, 4 runs (10 atoms, 4×4×4 k-mesh): from 16 s (bands at 281 k-points) to 43 s (bands at 254 k-points) on 16 vCPUs (Intel Xeon), summing to 99 s.", "BoltzTraP2, band interpolation and Boltzmann transport (10 atoms, 9 bands, 673 irreducible k-points): 36 s on 4 vCPUs (Intel Xeon).", "Together these used 38 vCPU-minutes."]}}